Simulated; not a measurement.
{"formula": "LiRaGaF6", "space_group": "P312", "property": "orbital make-up of the electronic states", "method": {"name": "r²SCAN, with Löwdin's projections of the states", "program": "our DFT code", "known_error": "In our tests on 61 crystals, our DFT code and VASP agreed within 0.05 eV on a centre and 1 point on a share nine times in ten, but another choice of orbitals often changes a share by 10 to 60% of itself, and typically moves a centre by 0.1 eV, or by 0.3 for an early metal's d and 0.7 for a metal's p."}, "notes": ["Our DFT code projects the states on free atoms' orbitals, made orthogonal by Löwdin's method, and our own script averages over energy, so counts and shares are approximate.", "A shell's centre is the mean energy of the middle 80% of its filled states, over all its element's atoms, and its marks are the means around their 10% and 90% points. Its count includes its share of the bonds, so a formally empty shell has one too.", "What a shell has below the lowest energy that is counted, as in the 2s bands of N, O and F, is left out, so its count can be short.", "Energies are from the valence-band top, and states are counted down to −12 eV, or −17 for Ga 4s. A shell may have gaps between its marks, so its centre is a mean and needn't be a level. Weight in a distant band can pull a mark far out, and the centre too.", "The shares of the highest filled and the lowest empty state are means over any states that are degenerate with them. Those within 0.3 eV can differ, since a flatter band nearby can outweigh that state.", "The empty d shell of Ra is projected on for the shares, and not for the counts.", "The d shell of Ra is wide enough to take in part of the neighbours' states, so its weight in the filled states can be too high.", "The values leave out spin–orbit coupling.", "The remaining notes are on the crystal's structure and ground state.", "Nearly all the compounds of Ra from which the hull is built are copies of like elements' compounds, so a missing competing phase is likelier than usual.", "The gap of a halide in r²SCAN is typically 25 to 35% too narrow, by our tests.", "With spin–orbit coupling a gap in r²SCAN is usually too narrow, so it needn't be nearer the real one than the gap without."], "caution": "Some of these results are doubtful; see the notes after them.", "values": {"filled_shells": {"Ga 4s": {"electrons_per_atom": 0.4, "centre_eV": -4.33, "lower_mark_eV": -4.8, "upper_mark_eV": -4.2}, "Ga 4p": {"electrons_per_atom": 0.6, "centre_eV": -2.59, "lower_mark_eV": -3.0, "upper_mark_eV": -1.9}, "F 2p": {"electrons_per_atom": 5.7, "centre_eV": -1.18, "lower_mark_eV": -3.1, "upper_mark_eV": -0.3}}, "shares_within_0.3_eV_of_the_valence_band_top_percent": {"F 2p": 95, "the rest": 4}, "shares_within_0.3_eV_of_the_conduction_band_bottom_percent": {"Ga 4s": 14, "F 2p": 5, "Ra 6d": 3, "the rest": 78}, "shares_of_the_highest_filled_state_percent": {"F 2p": 94, "the rest": 6}, "shares_of_the_lowest_empty_state_percent": {"Ga 4s": 13, "F 2p": 4, "Ra 6d": 2, "the rest": 81}}, "structure": {"cell": {"a": 5.251, "c": 5.695}, "sites": [["Li", "1a", 0, 0, 0], ["Ra", "1d", "1/3", "2/3", 0.5], ["Ga", "1e", "2/3", "1/3", 0], ["F", "6l", 0.352, 0.0642, 0.8067]], "relaxed_in": "r²SCAN", "starting_structure": "a guess, made by putting other elements into another crystal's structure, with its cell estimated from like compounds, by learned potentials and a fit to DFT's volumes"}, "ground_state": {"method": "r²SCAN", "program": "our DFT code", "energy_above_hull_meV_per_atom": 23, "magnetic_order": "none"}, "notes_on_the_results": {"notes": ["The rest of the states lies in shells that aren't named, such as most elements' outer s, or in no orbital, as between the atoms. At the conduction-band bottom it is so large that the named shells are a poor description. Most metals' empty p shells aren't projected on, so their neighbours' counts and shares take in part of that weight."]}, "run_times": {"this_property": ["Our DFT code, r²SCAN single point with density of states, 2 runs (9 atoms, 180 k-points, 1,440-point k-mesh for the density of states): 18 to 22 s each on 16 vCPUs (Intel Xeon).", "Of these, the runs added for the analysis of the shells (methods run: r²SCAN) used 4.8 vCPU-minutes.", "Of these, the runs added for the analysis of the band edges (methods run: r²SCAN) used 5.9 vCPU-minutes.", "A calculation may also rest on runs that weren't added for it."]}}